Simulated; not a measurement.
{"material": "R32 Ni₃S₂(01-12) on P-4m2 Ga₂AsP(100) [zincblende (110)]", "family": "metals on semiconductors and insulators", "design": {"substrate": "Ga2AsP", "film": "Ni3S2", "fit": 1}, "method": "One abrupt interface between two stoichiometric slabs in vacuum, at 0 K, with the film strained to the substrate. Indices are on the axes of each space group's standard setting. Each crystal was relaxed beforehand in r²SCAN+rVV10 in VASP. The learned potential PET-MAD ranked its faces and endings, and with D3 chose the arrangement, and but for magnetic metals and some other magnets set the film's thinning and inner displacements and each slab's far face, which DFT holds as they are. r²SCAN+rVV10 in our DFT code (PAW, 480 eV, dipole correction) relaxed up to 6 Å on each side of the interface, and the same atoms of each slab alone, for up to three pairs of endings. The values are those of the pair with the highest work of separation less the cost of its two cuts, which is the potential's less what the bare slabs gain in DFT. Band edges are those of the unstrained bulk crystals in HSE06, plus any spin–orbit shift from r²SCAN in VASP, lined up by the atoms' potentials in each slab's middle, and followed to the interface along any field there.", "check_against_measurements": {"summary": "The barriers were compared with published measurements on 249 pairs, whatever face was measured and with a pair's two barriers related by its measured gap, and were 0.45 eV off for electrons and 0.53 for holes (root mean square), with the largest misses on wide gaps. Their differences between two substrates under one metal beat predicting none, though for electrons only narrowly without the gaps of over 5 eV, but those between two metals on one substrate didn't: they were 0.44 eV off against 0.38, though 70% of those measured at 0.2 eV or more had the right sign. The works were compared with those of 62 pairs, mostly from liquid drops on ceramics or glass and then raised by 28% (the median by which the solid metals' calculated surface energies exceed their liquids' measured surface tensions), and were 0.76 J/m² too high on average, most of all on nitrides, SiC and diamond, and their differences were worse than predicting none (1.04 against 0.54 J/m²). The dipole is unchecked. Where two metals' barriers were calculated to differ by 0.65 eV or more, the measured difference was typically a third of that, so a ranking of metals is the calculation's, and may not hold in real contacts. The 25 electron barriers that were calculated at 0.6 eV or less, with 1.5 eV or more for holes, were 0.5 eV too low on average. About a fifth of the library was added after this comparison: most of its magnets, ordered alloys and semimetals, every crystal of over 24 atoms, and those with Pr, Nd or a noble gas. Eleven electron barriers with those metals, seven of them Cr's, were then 0.77 eV off, or 0.43 without Cr on BN, which was 2.2 eV too low. Three more were stopped unfinished.", "properties": {"electron barrier": {"bar": "missed, with an error in a change of substrate of 0.63 eV, against a bar of 0.40 and 1.31 for predicting no change", "least_change_taken_as_resolved": "0.65 eV"}, "hole barrier": {"bar": "missed, with an error in a change of substrate of 0.80 eV, against a bar of 0.40 and 1.71 for predicting no change", "least_change_taken_as_resolved": "0.8 eV"}}, "failed": {"a barrier's change between two metals on one substrate": "an error of 0.44 eV, against a bar of 0.40 and 0.38 for predicting no change", "work of separation": "an error in a change of 1.04 J/m², against a bar of 0.45 and 0.54 for predicting no change"}}, "known_limit": "Against measurements of liquid metals on crystals with a gap, this method's works of separation did worse than predicting no change. They are those of ideal, clean faces, and can be many times the measured ones, above all on diamond, SiC and nitrides.", "warnings": ["Under this face, Ga₂AsP's ordered cell has planes with unlike shares of As and P, where a random alloy's are alike. So its bare levels and the values belong to this ordering and ending, and needn't be the alloy's.", "Ga₂AsP is a small ordered cell, which stands for a crystal whose mixed atoms are usually disordered. Its gap and band edges may differ from a random one's by a few tenths of an eV.", "Nothing tests how far the two crystals would react in time, or whether this interface could be grown. Other faces, endings or oxygen contents can give very different values."], "substrate": {"formula": "Ga2AsP", "space_group": "P-4m2", "lattice_lengths_A": [3.912, 3.912, 5.561], "face": "(100)", "cells_in_the_ending": 1, "outer_planes_before_relaxing": "GaP, GaAs at 2.0 Å", "on_the_relaxed_bare_face": "each element's outermost atom lies at a depth of 0.0 Å for P, 0.5 Å for Ga and 2.1 Å for As", "hse06_gap_eV": 1.76, "r2scan_rvv10_gap_without_spin_orbit_coupling_eV": 1.45, "spin_orbit_coupling_included": true, "bare_ionisation_energy_eV": 5.4, "bare_electron_affinity_eV": 3.64}, "film": {"formula": "Ni3S2", "space_group": "R32", "lattice_lengths_A": [5.659, 5.659, 7.032], "face": "(01-12)", "cells_in_the_ending": 1, "outer_planes_before_relaxing": "Ni, Ni at 0.7 Å, S₂ at 1.4 Å, Ni at 2.1 Å", "on_the_relaxed_bare_face": "each element's outermost atom lies at a depth of 0.0 Å for Ni and 1.0 Å for S", "note": "The lattice lengths are the unstrained crystal's, and the bare levels the strained film's.", "bare_work_function_eV": 4.31}, "fit": "1 cell of Ni₃S₂(01-12) on 1 of Ga₂AsP(100), with [01-1-1] along [010], in 21.8 Å² and 49 atoms; the film is strained by −1.7% and −2.7% in the plane and +2.4% along its normal", "values": {"electron_barrier_eV": 1.16, "hole_barrier_eV": 0.6, "work_of_separation_J_per_m2": 2.04, "shortest_distance_across_A": 2.25, "interface_dipole_eV": -0.49}, "standard_errors": {}, "definitions": {"electron_barrier_eV": "The substrate's conduction edge less the Fermi level.", "hole_barrier_eV": "The Fermi level less the substrate's valence edge.", "work_of_separation_J_per_m2": "The energy to part the interface into two relaxed slabs, with the film still strained.", "shortest_distance_across_A": "The shortest distance between an atom of the substrate and one of the film.", "interface_dipole_eV": "How far joining raises the film's levels against the substrate's, from where a common vacuum level puts them."}, "search": ["the learned potential PET-MAD, with D3's dispersion, relaxed 96 placings of 6 pairs of endings, and has a work of separation of 1.94 J/m² for this one", "Ga₂AsP ends, before relaxing and in one cell of its face, in GaP, GaAs at 2.0 Å", "Ni₃S₂ ends, before relaxing and in one cell of its face, in Ni, Ni at 0.7 Å, S₂ at 1.4 Å, Ni at 2.1 Å", "Ga₂AsP's indices are on its ordered cell's axes, and its (100) is the (110) face of its parent zincblende", "Ni₃S₂ is chiral, and the search may have laid it in either hand"], "other_endings": ["in the same DFT with Ga₂AsP ending in GaAs, GaP at 2.0 Å, which ranks 0.19 J/m² behind: electron barrier 1.08 eV, hole barrier 0.68 eV, dipole −0.40 eV and work of separation 1.84 J/m², with a bare ionisation energy of 5.38 eV for Ga₂AsP and Ni–As nearest across (its joined cell's furthest atom, of As, moved 0.46 Å)", "in the same DFT with Ni₃S₂ ending in S, Ni at 0.7 Å, Ni at 1.4 Å, Ni at 2.1 Å (the cut goes through a plane of S₂, and leaves it partly filled, with S), which ranks 0.48 J/m² behind: electron barrier 1.15 eV, hole barrier 0.60 eV, dipole +0.26 eV and work of separation 1.47 J/m², with a bare work function of 5.06 eV for Ni₃S₂ and Ni–P nearest across (its joined cell's furthest atom, of S, moved 0.34 Å)"], "bonding": "shortest distance across 2.25 Å (Ni–P, the film's atom first); contacts within 1.17 times their covalent radii and 0.7 Å of both atoms' shortest: Ni–P 9.2 per nm² at 2.25–2.27 Å, Ni–Ga 9.2 per nm² at 2.34–2.56 Å", "structure": {"cell_A": [[3.912, 0.0, 0.0], [0.0, 5.561, 0.0], [0.0, 0.0, 50.4]], "symbols": "Ga As Ga P Ga As Ga P Ga As Ga P Ga As Ga P Ga As Ga P Ga As Ga P Ni S S Ni Ni Ni S S Ni Ni Ni S S Ni Ni Ni S S Ni Ni Ni S S Ni Ni", "substrate_atoms": 24, "positions_from_the_learned_potential_A": [[1.96, 4.55, 7.54], [0.0, 0.17, 6.8], [0.01, 1.43, 8.92], [1.96, 2.78, 9.07], [1.96, 4.15, 11.02], [0.0, 0.04, 10.96], [0.0, 1.44, 12.95], [1.96, 2.78, 12.95], [1.96, 4.12, 14.9], [0.0, 0.0, 14.9], [0.0, 1.44, 16.86], [1.96, 2.78, 16.86], [1.96, 4.12, 18.82], [0.0, 0.0, 18.82], [0.0, 1.44, 20.77], [1.96, 2.78, 20.77], [1.96, 4.12, 22.73], [0.0, 0.0, 22.73], [3.91, 1.43, 24.68], [1.95, 2.77, 24.68], [1.96, 4.11, 26.64], [3.91, 0.01, 26.64], [3.91, 1.54, 28.52], [1.76, 3.09, 28.76], [3.5, 1.77, 43.6], [1.52, 2.51, 43.3], [3.27, 5.3, 43.04], [1.32, 4.51, 42.47], [2.21, 1.13, 41.64], [3.27, 4.56, 40.94], [1.29, 5.28, 40.21], [3.2, 2.5, 40.16], [1.24, 1.79, 39.47], [2.24, 3.94, 38.74], [3.22, 1.8, 37.99], [1.25, 2.51, 37.29], [3.18, 5.29, 37.26], [1.21, 4.58, 36.56], [2.2, 1.15, 35.81], [3.19, 4.59, 35.06], [1.22, 5.28, 34.35], [3.13, 2.52, 34.35], [1.17, 1.8, 33.68], [2.2, 3.96, 32.84], [3.13, 1.72, 32.2], [1.15, 2.48, 31.59], [3.13, 5.27, 31.14], [1.21, 4.43, 30.5], [2.09, 1.25, 29.95]], "relaxed_positions_A": [[1.96, 4.55, 7.54], [0.0, 0.17, 6.8], [0.01, 1.43, 8.92], [1.96, 2.78, 9.07], [1.96, 4.15, 11.02], [0.0, 0.04, 10.96], [0.0, 1.44, 12.95], [1.96, 2.78, 12.95], [1.96, 4.12, 14.9], [0.0, 0.0, 14.9], [0.0, 1.44, 16.86], [1.96, 2.78, 16.86], [1.96, 4.12, 18.82], [0.0, 0.0, 18.82], [0.0, 1.44, 20.77], [1.96, 2.78, 20.77], [1.96, 4.12, 22.73], [0.0, 0.0, 22.73], [3.9, 1.44, 24.69], [1.95, 2.78, 24.68], [1.94, 4.14, 26.63], [3.89, 0.03, 26.66], [3.89, 1.56, 28.56], [1.8, 3.07, 28.75], [3.51, 1.75, 43.6], [1.52, 2.49, 43.3], [3.27, 5.28, 43.04], [1.32, 4.49, 42.47], [2.22, 1.12, 41.65], [3.27, 4.55, 40.94], [1.29, 5.27, 40.21], [3.2, 2.48, 40.17], [1.24, 1.77, 39.47], [2.24, 3.92, 38.74], [3.23, 1.78, 37.99], [1.26, 2.49, 37.29], [3.18, 5.27, 37.26], [1.21, 4.56, 36.56], [2.2, 1.13, 35.81], [3.19, 4.57, 35.06], [1.23, 5.27, 34.35], [3.14, 2.51, 34.35], [1.18, 1.78, 33.68], [2.22, 3.95, 32.84], [3.15, 1.71, 32.2], [1.16, 2.49, 31.58], [3.18, 5.25, 31.15], [1.26, 4.41, 30.51], [2.08, 1.23, 30.0]], "largest_force_eV_per_A": 0.008}, "run_times": ["structure search with the learned potential PET-MAD and D3 (49 atoms): 141 s on 16 vCPUs (AMD EPYC).", "r²SCAN+rVV10 potentials and edges of a bulk crystal in our DFT code (4 atoms): 7 s on 16 vCPUs (Intel Xeon).", "HSE06 band edges of a bulk crystal in our DFT code (4 atoms): 6 s on 16 vCPUs (AMD EPYC).", "r²SCAN+rVV10 relaxation of a slab in our DFT code, 7 runs (24 to 49 atoms): 30 to 203 s each on 16 vCPUs (AMD EPYC, Intel Xeon).", "r²SCAN+rVV10 single point of a slab in our DFT code, 7 runs (24 to 49 atoms): 31 to 129 s each on 16 vCPUs (AMD EPYC, Intel Xeon)."]}